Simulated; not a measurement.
{"material": "R-3 BiI₃(0001) on I4₁/a CaWO₄(112)", "family": "junctions of semiconductors and insulators", "design": {"substrate": "CaWO4", "film": "BiI3", "fit": 1}, "method": "One abrupt interface between two stoichiometric slabs in vacuum, at 0 K, with the film strained to the substrate. Indices are on the axes of each space group's standard setting. Each crystal was relaxed beforehand in r²SCAN+rVV10 in VASP. The learned potential PET-MAD ranked its faces and endings, and with D3 chose the arrangement, and but for magnetic metals and some other magnets set the film's thinning and inner displacements and each slab's far face, which DFT holds as they are. r²SCAN+rVV10 in our DFT code (PAW, 480 eV, dipole correction) relaxed up to 6 Å on each side of the interface, and the same atoms of each slab alone, for up to three pairs of endings. The values are those of the pair with the highest work of separation less the cost of its two cuts, which is the potential's. Band edges are those of the unstrained bulk crystals in HSE06, plus any spin–orbit shift, lined up by the atoms' potentials in each slab's middle, and followed to the interface along any field there. The spin–orbit shifts of BiI₃ are HSE06's own, on that build. They're how far the whole zone's edges move, against the mean potential, when the coupling is turned on. The spin–orbit shifts of CaWO₄ are from r²SCAN in VASP.", "check_against_measurements": {"summary": "The valence offsets were compared with published measurements on 103 pairs, whatever face was measured, and the conduction offsets on 40, many of them derived from measured gaps. They were 0.91 and 0.93 eV off (root mean square). Half of the valence offsets were within 0.38 eV, but 19 missed by over 1 eV, and the worst by 3.9 eV. Sorted afterwards, those with a face that is said to be made neutral by a partly filled plane, or with a warning of a field, did no better than predicting no change, and those with a gap of over 6 eV were about 1.2 eV off. The work and the dipole are unchecked. About a fifth of the library was added after this comparison: most of its magnets, ordered alloys and semimetals, every crystal of over 24 atoms, and those with Pr, Nd or a noble gas.", "properties": {"valence offset": {"bar": "missed, with a mean error in a change of 0.92 eV, against a bar of 0.35 and 1.76 for predicting no change", "least_change_taken_as_resolved": "0.95 eV"}, "conduction offset": {"bar": "missed, with a mean error in a change of 0.70 eV, against a bar of 0.35 and 1.42 for predicting no change", "least_change_taken_as_resolved": "0.95 eV"}}}, "known_limit": "Our DFT code often warns that a k-mesh, which is shifted off Γ, lacks the crystal's symmetry. For 107 bulk crystals with that warning, the HSE06 gaps were within 0.1 eV of VASP's. Its effect on the slabs is untested.", "warnings": ["Nothing tests how far the two crystals would react in time, or whether this interface could be grown. Other faces, endings or oxygen contents can give very different values."], "caution": "Some of these results are doubtful; see the notes after them.", "substrate": {"formula": "CaWO4", "space_group": "I4_1/a", "lattice_lengths_A": [5.222, 5.222, 11.258], "face": "(112)", "cells_in_the_ending": 1, "outer_planes_before_relaxing": "O, O₂ at 1.0 Å, Ca₂W₂O at 1.7 Å, O at 2.0 Å", "on_the_relaxed_bare_face": "each element's outermost atom lies at a depth of 0.0 Å for O, 1.7 Å for W and 1.8 Å for Ca", "hse06_gap_eV": 5.58, "r2scan_rvv10_gap_without_spin_orbit_coupling_eV": 4.54, "spin_orbit_coupling_included": true, "bare_ionisation_energy_eV": 8.58, "bare_electron_affinity_eV": 3.0}, "film": {"formula": "BiI3", "space_group": "R-3", "lattice_lengths_A": [7.559, 7.559, 20.903], "face": "(0001)", "cells_in_the_ending": 1, "outer_planes_before_relaxing": "I₃, Bi₂ at 1.8 Å", "on_the_relaxed_bare_face": "each element's outermost atom lies at a depth of 0.0 Å for I and 1.8 Å for Bi", "note": "The lattice lengths are the unstrained crystal's, and the bare levels the strained film's.", "hse06_gap_eV": 1.8, "r2scan_rvv10_gap_without_spin_orbit_coupling_eV": 2.73, "spin_orbit_coupling_included": true, "bare_ionisation_energy_eV": 6.65, "bare_electron_affinity_eV": 4.86}, "fit": "2 cells of BiI₃(0001) on 2 of CaWO₄(112), with [1-210] along [1-10], in 99.4 Å² and 192 atoms; the film is strained by +2.8% and −2.3% in the plane and +0.3% along its normal", "values": {"valence_offset_eV": 1.54, "conduction_offset_eV": -2.24, "work_of_separation_J_per_m2": 0.24, "shortest_distance_across_A": 3.08, "interface_dipole_eV": -0.38, "alignment": "straddling (type I), with the lower conduction edge in BiI₃ and the higher valence edge in BiI₃"}, "standard_errors": {}, "definitions": {"valence_offset_eV": "The film's valence edge less the substrate's.", "conduction_offset_eV": "The film's conduction edge less the substrate's.", "work_of_separation_J_per_m2": "The energy to part the interface into two relaxed slabs, with the film still strained.", "shortest_distance_across_A": "The shortest distance between an atom of the substrate and one of the film.", "interface_dipole_eV": "How far joining raises the film's levels against the substrate's, from where a common vacuum level puts them."}, "search": ["the learned potential PET-MAD, with D3's dispersion, relaxed 32 placings, and has a work of separation of 0.23 J/m² for this one", "CaWO₄ ends, before relaxing and in one cell of its face, in O, O₂ at 1.0 Å, Ca₂W₂O at 1.7 Å, O at 2.0 Å", "BiI₃ ends, before relaxing and in one cell of its face, in I₃, Bi₂ at 1.8 Å"], "other_endings": [], "bonding": "shortest distance across 3.08 Å (I–O, the film's atom first); contacts within 1.17 times their covalent radii and 0.7 Å of both atoms' shortest: I–Ca 1.0 per nm² at 3.55 Å", "structure": {"cell_A": [[0.0, 7.385, 0.0], [-13.464, 0.0, 0.0], [0.0, 0.0, 51.2]], "symbols": "O O O O Ca Ca W W O O O O O O O O Ca Ca W W O O O O O O O O Ca Ca W W O O O O O O O O Ca Ca W W O O O O O O O O Ca Ca W W O O O O O O O O Ca Ca W W O O O O O O O O Ca Ca W W O O O O O O O O Ca Ca W W O O O O O O O O Ca Ca W W O O O O O O O O Ca Ca W W O O O O O O O O Ca Ca W W O O O O O O O O Ca Ca W W O O O O I I I Bi Bi I I I I I I Bi Bi I I I I I I Bi Bi I I I I I I Bi Bi I I I I I I Bi Bi I I I I I I Bi Bi I I I", "substrate_atoms": 144, "positions_from_the_learned_potential_A": [[-13.27, 5.69, 6.51], [-2.82, 5.94, 7.43], [-5.02, 0.4, 7.64], [-2.42, 1.53, 7.82], [-0.1, 1.7, 8.38], [-3.24, 3.78, 8.34], [-13.46, 5.48, 8.2], [-3.39, 0.04, 8.22], [-0.94, 3.94, 8.39], [-5.12, 5.08, 8.91], [-0.7, 6.97, 9.0], [-4.73, 2.26, 9.58], [-3.4, 7.13, 10.0], [-0.76, 2.2, 10.56], [-2.94, 4.06, 10.65], [-0.36, 5.14, 11.08], [-4.73, 5.55, 11.3], [-1.38, 7.35, 11.32], [-4.72, 1.85, 11.32], [-1.35, 3.68, 11.37], [-5.72, 0.39, 11.56], [-3.11, 1.55, 12.04], [-5.37, 3.3, 12.14], [-2.7, 5.85, 12.68], [-1.38, 3.38, 13.12], [-5.43, 5.92, 13.64], [-0.97, 0.31, 13.75], [-5.09, 1.47, 14.17], [-2.71, 1.85, 14.44], [-6.08, 3.69, 14.44], [-2.71, 5.54, 14.44], [-6.08, -0.0, 14.44], [-3.7, 4.07, 14.72], [-1.09, 5.23, 15.13], [-3.36, 7.01, 15.24], [-0.67, 2.16, 15.76], [-6.09, 7.07, 16.21], [-3.4, 2.22, 16.73], [-5.67, 4.0, 16.84], [-3.06, 5.16, 17.25], [-0.68, 5.54, 17.53], [-4.05, -0.0, 17.53], [-0.68, 1.85, 17.53], [-4.05, 3.69, 17.53], [-1.67, 0.38, 17.8], [-5.79, 1.53, 18.22], [-1.33, 3.32, 18.33], [-5.38, 5.85, 18.85], [-4.06, 3.38, 19.29], [-1.39, 5.93, 19.82], [-3.65, 0.29, 19.93], [-1.04, 1.45, 20.4], [-5.39, 1.89, 20.64], [-2.04, 3.68, 20.65], [-5.41, 5.57, 20.61], [-2.04, 7.37, 20.64], [-6.4, 4.11, 20.9], [-3.82, 5.19, 21.33], [-6.0, 7.05, 21.41], [-3.38, 2.11, 21.94], [-2.03, 6.97, 22.39], [-6.06, 2.29, 22.99], [-1.63, 4.14, 23.04], [-5.79, 5.32, 23.5], [-3.49, 5.48, 23.67], [-6.65, 0.17, 23.61], [-3.38, 1.81, 23.72], [-6.77, 3.8, 23.71], [-4.35, 0.34, 24.13], [-1.74, 1.45, 24.26], [-3.92, 3.3, 24.53], [-0.19, 3.4, 25.39], [-6.54, 5.69, 6.51], [-9.56, 5.94, 7.43], [-11.75, 0.4, 7.64], [-9.15, 1.53, 7.82], [-6.84, 1.7, 8.38], [-9.98, 3.78, 8.34], [-6.73, 5.48, 8.2], [-10.12, 0.04, 8.22], [-7.67, 3.94, 8.39], [-11.85, 5.08, 8.91], [-7.44, 6.97, 9.0], [-11.46, 2.26, 9.58], [-10.13, 7.13, 10.0], [-7.49, 2.2, 10.56], [-9.67, 4.06, 10.65], [-7.09, 5.14, 11.08], [-11.46, 5.55, 11.3], [-8.11, 7.35, 11.32], [-11.45, 1.85, 11.32], [-8.08, 3.68, 11.37], [-12.45, 0.39, 11.56], [-9.84, 1.55, 12.04], [-12.1, 3.3, 12.14], [-9.43, 5.85, 12.68], [-8.11, 3.38, 13.12], [-12.16, 5.92, 13.64], [-7.7, 0.31, 13.75], [-11.82, 1.47, 14.17], [-9.44, 1.85, 14.44], [-12.81, 3.69, 14.44], [-9.44, 5.54, 14.44], [-12.81, 7.38, 14.44], [-10.43, 4.07, 14.72], [-7.82, 5.23, 15.13], [-10.09, 7.01, 15.24], [-7.4, 2.16, 15.76], [-12.82, 7.07, 16.21], [-10.14, 2.22, 16.73], [-12.41, 4.0, 16.84], [-9.79, 5.16, 17.25], [-7.42, 5.54, 17.53], [-10.78, 7.38, 17.53], [-7.42, 1.85, 17.53], [-10.78, 3.69, 17.53], [-8.41, 0.38, 17.8], [-12.52, 1.53, 18.22], [-8.06, 3.32, 18.33], [-12.11, 5.85, 18.85], [-10.79, 3.38, 19.29], [-8.12, 5.95, 19.85], [-10.39, 0.29, 19.93], [-7.77, 1.47, 20.4], [-12.11, 1.86, 20.63], [-8.77, 3.69, 20.65], [-12.13, 5.54, 20.61], [-8.78, 0.01, 20.66], [-13.13, 4.09, 20.91], [-10.55, 5.18, 21.34], [-12.74, 7.01, 21.42], [-10.06, 2.08, 21.93], [-8.76, 7.0, 22.41], [-12.79, 2.22, 22.89], [-8.37, 4.18, 23.0], [-12.54, 5.25, 23.59], [-10.23, 5.46, 23.68], [-13.39, 0.11, 23.62], [-10.08, 1.78, 23.72], [-0.01, 3.7, 23.71], [-11.07, 0.32, 24.12], [-8.46, 1.48, 24.34], [-10.68, 3.27, 24.47], [-6.99, 3.72, 25.41], [-11.62, 4.15, 44.69], [-2.57, 4.19, 44.66], [-0.28, 0.47, 44.68], [-4.79, 2.96, 42.88], [-0.36, 2.96, 42.88], [-0.27, 5.47, 41.08], [-2.59, 1.74, 41.1], [-11.6, 1.76, 41.08], [-0.39, 0.59, 37.82], [-4.79, 0.61, 37.79], [-2.53, 4.3, 37.81], [-0.3, 3.09, 36.01], [-2.59, 6.77, 35.99], [-2.51, 1.89, 34.19], [-11.57, 1.87, 34.21], [-0.37, 5.56, 34.19], [-2.64, 4.38, 30.91], [-0.27, 0.66, 30.92], [-4.69, 0.74, 30.99], [-2.54, 6.91, 29.14], [-4.84, 3.14, 29.1], [-4.63, 5.66, 27.19], [-0.36, 5.88, 27.19], [-2.52, 2.05, 27.45], [-4.89, 0.46, 44.69], [-9.3, 0.49, 44.66], [-7.02, 4.16, 44.68], [-11.52, 6.66, 42.88], [-7.09, 6.65, 42.88], [-7.0, 1.78, 41.08], [-9.32, 5.44, 41.1], [-4.87, 5.46, 41.08], [-7.12, 4.28, 37.82], [-11.52, 4.3, 37.79], [-9.26, 0.6, 37.81], [-7.03, 6.78, 36.01], [-9.32, 3.08, 35.99], [-9.24, 5.58, 34.19], [-4.83, 5.56, 34.21], [-7.1, 1.87, 34.19], [-9.41, 0.69, 30.94], [-7.06, 4.46, 30.83], [-11.45, 4.35, 30.86], [-9.23, 3.11, 29.08], [-11.57, 6.88, 29.09], [-11.53, 2.0, 27.4], [-7.02, 1.47, 27.67], [-9.41, 5.62, 27.15]], "relaxed_positions_A": [[-13.27, 5.69, 6.51], [-2.82, 5.94, 7.43], [-5.02, 0.4, 7.64], [-2.42, 1.53, 7.82], [-0.1, 1.7, 8.38], [-3.24, 3.78, 8.34], [-13.46, 5.48, 8.2], [-3.39, 0.04, 8.22], [-0.94, 3.94, 8.39], [-5.12, 5.08, 8.91], [-0.7, 6.97, 9.0], [-4.73, 2.26, 9.58], [-3.4, 7.13, 10.0], [-0.76, 2.2, 10.56], [-2.94, 4.06, 10.65], [-0.36, 5.14, 11.08], [-4.73, 5.55, 11.3], [-1.38, 7.35, 11.32], [-4.72, 1.85, 11.32], [-1.35, 3.68, 11.37], [-5.72, 0.39, 11.56], [-3.11, 1.55, 12.04], [-5.37, 3.3, 12.14], [-2.7, 5.85, 12.68], [-1.38, 3.38, 13.12], [-5.43, 5.92, 13.64], [-0.97, 0.31, 13.75], [-5.09, 1.47, 14.17], [-2.71, 1.85, 14.44], [-6.08, 3.69, 14.44], [-2.71, 5.54, 14.44], [-6.08, 0.0, 14.44], [-3.7, 4.07, 14.72], [-1.09, 5.23, 15.13], [-3.36, 7.01, 15.24], [-0.67, 2.16, 15.76], [-6.09, 7.07, 16.21], [-3.4, 2.22, 16.73], [-5.67, 4.0, 16.84], [-3.06, 5.16, 17.25], [-0.68, 5.54, 17.53], [-4.05, 0.0, 17.53], [-0.68, 1.85, 17.53], [-4.05, 3.69, 17.53], [-1.67, 0.38, 17.8], [-5.79, 1.53, 18.22], [-1.33, 3.32, 18.33], [-5.38, 5.85, 18.85], [-4.06, 3.38, 19.29], [-1.38, 5.92, 19.82], [-3.66, 0.28, 19.93], [-1.04, 1.45, 20.38], [-5.38, 1.88, 20.63], [-2.03, 3.68, 20.64], [-5.41, 5.56, 20.61], [-2.04, 7.37, 20.64], [-6.39, 4.1, 20.91], [-3.8, 5.2, 21.31], [-6.02, 7.06, 21.4], [-3.36, 2.1, 21.93], [-2.03, 6.98, 22.39], [-6.06, 2.27, 22.97], [-1.63, 4.13, 23.04], [-5.78, 5.3, 23.46], [-3.49, 5.47, 23.65], [-6.65, 0.15, 23.6], [-3.37, 1.81, 23.71], [-6.75, 3.79, 23.69], [-4.34, 0.34, 24.12], [-1.73, 1.45, 24.26], [-3.93, 3.29, 24.51], [-0.18, 3.41, 25.37], [-6.54, 5.69, 6.51], [-9.56, 5.94, 7.43], [-11.75, 0.4, 7.64], [-9.15, 1.53, 7.82], [-6.84, 1.7, 8.38], [-9.98, 3.78, 8.34], [-6.73, 5.48, 8.2], [-10.12, 0.04, 8.22], [-7.67, 3.94, 8.39], [-11.85, 5.08, 8.91], [-7.44, 6.97, 9.0], [-11.46, 2.26, 9.58], [-10.13, 7.13, 10.0], [-7.49, 2.2, 10.56], [-9.67, 4.06, 10.65], [-7.09, 5.14, 11.08], [-11.46, 5.55, 11.3], [-8.11, 7.35, 11.32], [-11.45, 1.85, 11.32], [-8.08, 3.68, 11.37], [-12.45, 0.39, 11.56], [-9.84, 1.55, 12.04], [-12.1, 3.3, 12.14], [-9.43, 5.85, 12.68], [-8.11, 3.38, 13.12], [-12.16, 5.92, 13.64], [-7.7, 0.31, 13.75], [-11.82, 1.47, 14.17], [-9.44, 1.85, 14.44], [-12.81, 3.69, 14.44], [-9.44, 5.54, 14.44], [-12.81, 7.38, 14.44], [-10.43, 4.07, 14.72], [-7.82, 5.23, 15.13], [-10.09, 7.01, 15.24], [-7.4, 2.16, 15.76], [-12.82, 7.07, 16.21], [-10.14, 2.22, 16.73], [-12.41, 4.0, 16.84], [-9.79, 5.16, 17.25], [-7.42, 5.54, 17.53], [-10.78, 7.38, 17.53], [-7.42, 1.85, 17.53], [-10.78, 3.69, 17.53], [-8.41, 0.38, 17.8], [-12.52, 1.53, 18.22], [-8.06, 3.32, 18.33], [-12.11, 5.85, 18.85], [-10.79, 3.38, 19.29], [-8.11, 5.94, 19.84], [-10.39, 0.28, 19.93], [-7.78, 1.47, 20.37], [-12.11, 1.86, 20.62], [-8.77, 3.69, 20.64], [-12.14, 5.55, 20.61], [-8.78, 0.01, 20.66], [-13.13, 4.09, 20.92], [-10.54, 5.19, 21.33], [-12.75, 7.02, 21.42], [-10.05, 2.08, 21.92], [-8.76, 7.01, 22.41], [-12.78, 2.21, 22.88], [-8.37, 4.17, 23.0], [-12.53, 5.25, 23.57], [-10.23, 5.46, 23.67], [-13.38, 0.11, 23.61], [-10.07, 1.78, 23.7], [-0.0, 3.7, 23.69], [-11.06, 0.32, 24.11], [-8.45, 1.5, 24.33], [-10.69, 3.26, 24.45], [-6.96, 3.73, 25.39], [-11.6, 4.14, 44.76], [-2.55, 4.17, 44.73], [-0.26, 0.46, 44.75], [-4.77, 2.95, 42.95], [-0.34, 2.95, 42.95], [-0.25, 5.46, 41.15], [-2.57, 1.73, 41.17], [-11.58, 1.75, 41.14], [-0.37, 0.57, 37.88], [-4.77, 0.59, 37.86], [-2.51, 4.28, 37.88], [-0.28, 3.07, 36.08], [-2.57, 6.75, 36.06], [-2.49, 1.88, 34.26], [-11.55, 1.85, 34.28], [-0.35, 5.54, 34.25], [-2.63, 4.39, 30.92], [-0.26, 0.65, 30.92], [-4.67, 0.74, 31.0], [-2.53, 6.92, 29.13], [-4.82, 3.15, 29.11], [-4.61, 5.65, 27.2], [-0.34, 5.89, 27.2], [-2.52, 2.06, 27.45], [-4.87, 0.45, 44.76], [-9.28, 0.48, 44.73], [-7.0, 4.15, 44.75], [-11.5, 6.64, 42.95], [-7.07, 6.64, 42.95], [-6.98, 1.76, 41.15], [-9.3, 5.42, 41.17], [-4.85, 5.44, 41.14], [-7.1, 4.26, 37.88], [-11.5, 4.28, 37.86], [-9.24, 0.59, 37.88], [-7.01, 6.76, 36.08], [-9.3, 3.06, 36.06], [-9.22, 5.57, 34.26], [-4.81, 5.55, 34.28], [-7.08, 1.85, 34.25], [-9.4, 0.71, 30.94], [-7.05, 4.46, 30.83], [-11.43, 4.36, 30.87], [-9.22, 3.13, 29.07], [-11.55, 6.9, 29.08], [-11.53, 2.02, 27.39], [-7.0, 1.51, 27.66], [-9.4, 5.64, 27.12]], "largest_force_eV_per_A": 0.031}, "notes_on_the_results": {"warnings": ["The comparison with measurements had no search of the whole zone, and took every spin–orbit shift from r²SCAN, so it doesn't test how the edges of BiI₃ are found here."]}, "run_times": ["structure search with the learned potential PET-MAD and D3 (192 atoms): 508 s on 16 vCPUs (AMD EPYC).", "r²SCAN+rVV10 potentials and edges of a bulk crystal in our DFT code, 2 runs (8 to 12 atoms): 7 to 8 s each on 16 vCPUs (AMD EPYC, Intel Xeon).", "HSE06 band edges of a bulk crystal in our DFT code, 2 runs (8 to 12 atoms): 14 to 22 s each on 16 vCPUs (AMD EPYC).", "r²SCAN+rVV10 relaxation of a slab in our DFT code, 3 runs (48 to 192 atoms): 35 to 360 s each on 16 vCPUs (AMD EPYC, Intel Xeon).", "r²SCAN+rVV10 single point of a slab in our DFT code, 3 runs (48 to 192 atoms): 35 to 295 s each on 16 vCPUs (AMD EPYC).", "HSE06 band edges of CaWO₄, at listed points and over the zone, in our DFT code (12 atoms): 21 s on 16 vCPUs (AMD EPYC).", "HSE06 band edges of BiI₃, at listed points and over the zone, in our DFT code (8 atoms): 42 s on 16 vCPUs (AMD EPYC).", "HSE06 band edges of BiI₃ over the zone, without and with spin–orbit coupling, each started from r²SCAN, in our DFT code (8 atoms): 558 s on 16 vCPUs (Intel Xeon)."]}